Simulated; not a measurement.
{"material": "I4/mmm Cs₂HgO₂(001) on R3m RbIO₃(11-20)", "family": "junctions of semiconductors and insulators", "design": {"substrate": "RbIO3", "film": "Cs2HgO2", "fit": 1}, "method": "One abrupt interface between two stoichiometric slabs in vacuum, at 0 K, with the film strained to the substrate. Indices are on the axes of each space group's standard setting. Each crystal was relaxed beforehand in r²SCAN+rVV10 in VASP. The learned potential PET-MAD ranked its faces and endings, and with D3 chose the arrangement, and but for magnetic metals and some other magnets set the film's thinning and inner displacements and each slab's far face, which DFT holds as they are. r²SCAN+rVV10 in our DFT code (PAW, 480 eV, dipole correction) relaxed up to 6 Å on each side of the interface, and the same atoms of each slab alone, for up to three pairs of endings. The values are those of the pair with the highest work of separation less the cost of its two cuts, which is the potential's less what the bare slabs gain in DFT. Band edges are those of the unstrained bulk crystals in HSE06, plus any spin–orbit shift from r²SCAN in VASP, lined up by the atoms' potentials in each slab's middle, and followed to the interface along any field there.", "check_against_measurements": {"summary": "The valence offsets were compared with published measurements on 103 pairs, whatever face was measured, and the conduction offsets on 40, many of them derived from measured gaps. They were 0.91 and 0.93 eV off (root mean square). Half of the valence offsets were within 0.38 eV, but 19 missed by over 1 eV, and the worst by 3.9 eV. Sorted afterwards, those with a face that is said to be made neutral by a partly filled plane, or with a warning of a field, did no better than predicting no change, and those with a gap of over 6 eV were about 1.2 eV off. The work and the dipole are unchecked. About a fifth of the library was added after this comparison: most of its magnets, ordered alloys and semimetals, every crystal of over 24 atoms, and those with Pr, Nd or a noble gas.", "properties": {"valence offset": {"bar": "missed, with a mean error in a change of 0.92 eV, against a bar of 0.35 and 1.76 for predicting no change", "least_change_taken_as_resolved": "0.95 eV"}, "conduction offset": {"bar": "missed, with a mean error in a change of 0.70 eV, against a bar of 0.35 and 1.42 for predicting no change", "least_change_taken_as_resolved": "0.95 eV"}}}, "known_limit": "Our DFT code often warns that a k-mesh, which is shifted off Γ, lacks the crystal's symmetry. For 107 bulk crystals with that warning, the HSE06 gaps were within 0.1 eV of VASP's. Its effect on the slabs is untested.", "warnings": ["Nothing tests how far the two crystals would react in time, or whether this interface could be grown. Other faces, endings or oxygen contents can give very different values."], "substrate": {"formula": "RbIO3", "space_group": "R3m", "lattice_lengths_A": [6.315, 6.315, 7.751], "face": "(11-20)", "cells_in_the_ending": 1, "outer_planes_before_relaxing": "O, RbIO at 1.4 Å, O at 2.8 Å", "on_the_relaxed_bare_face": "each element's outermost atom lies at a depth of 0.0 Å for O, 1.0 Å for I and 1.2 Å for Rb", "hse06_gap_eV": 3.59, "r2scan_rvv10_gap_without_spin_orbit_coupling_eV": 3.05, "spin_orbit_coupling_included": true, "bare_ionisation_energy_eV": 6.67, "bare_electron_affinity_eV": 3.09}, "film": {"formula": "Cs2HgO2", "space_group": "I4/mmm", "lattice_lengths_A": [4.358, 4.358, 14.579], "face": "(001)", "cells_in_the_ending": 1, "outer_planes_before_relaxing": "Cs, O at 0.4 Å, Hg at 2.4 Å", "on_the_relaxed_bare_face": "each element's outermost atom lies at a depth of 0.0 Å for Cs, 0.5 Å for O and 2.5 Å for Hg", "note": "The lattice lengths are the unstrained crystal's, and the bare levels the strained film's.", "hse06_gap_eV": 3.41, "r2scan_rvv10_gap_without_spin_orbit_coupling_eV": 2.44, "spin_orbit_coupling_included": true, "bare_ionisation_energy_eV": 3.47, "bare_electron_affinity_eV": 0.06}, "fit": "3 cells of Cs₂HgO₂(001) on 2 of RbIO₃(11-20), with [010] along [1-10-1], in 56.5 Å² and 105 atoms; the film is strained by +2.5% and −3.3% in the plane and +0.4% along its normal", "values": {"valence_offset_eV": 2.84, "conduction_offset_eV": 2.66, "work_of_separation_J_per_m2": 0.19, "shortest_distance_across_A": 3.25, "interface_dipole_eV": -0.37, "alignment": "staggered (type II), with the lower conduction edge in RbIO₃ and the higher valence edge in Cs₂HgO₂"}, "standard_errors": {}, "definitions": {"valence_offset_eV": "The film's valence edge less the substrate's.", "conduction_offset_eV": "The film's conduction edge less the substrate's.", "work_of_separation_J_per_m2": "The energy to part the interface into two relaxed slabs, with the film still strained.", "shortest_distance_across_A": "The shortest distance between an atom of the substrate and one of the film.", "interface_dipole_eV": "How far joining raises the film's levels against the substrate's, from where a common vacuum level puts them."}, "search": ["the learned potential PET-MAD, with D3's dispersion, relaxed 32 placings, and has a work of separation of 0.33 J/m² for this one", "RbIO₃ ends, before relaxing and in one cell of its face, in O, RbIO at 1.4 Å, O at 2.8 Å", "Cs₂HgO₂ ends, before relaxing and in one cell of its face, in Cs, O at 0.4 Å, Hg at 2.4 Å"], "other_endings": [], "bonding": "shortest distance across 3.25 Å (O–O, the film's atom first); contacts within 1.17 times their covalent radii and 0.7 Å of both atoms' shortest: Cs–O 7.1 per nm² at 3.37–3.50 Å, Cs–Rb 3.5 per nm² at 3.83–4.05 Å, Cs–I 3.5 per nm² at 4.14–4.42 Å", "structure": {"cell_A": [[4.468, 0.0, 0.0], [0.026, 12.648, 0.0], [0.0, 0.0, 53.76]], "symbols": "O Rb I O O O Rb I O O O Rb I O O O Rb I O O O Rb I O O O Rb I O O O Rb I O O O Rb I O O O Rb I O O O Rb I O O O Rb I O O O Rb I O O Cs O Hg O Cs Cs O Hg O Cs Cs O Hg O Cs Cs O Hg O Cs Cs O Hg O Cs Cs O Hg O Cs Cs O Hg O Cs Cs O Hg O Cs Cs O Hg O Cs", "substrate_atoms": 60, "positions_from_the_learned_potential_A": [[2.28, 1.74, 6.77], [0.04, 3.22, 7.98], [2.33, 0.27, 7.83], [4.14, 6.24, 7.9], [2.1, 1.08, 9.45], [2.16, 4.35, 9.62], [4.46, 12.59, 11.07], [2.3, 3.22, 11.06], [4.12, 2.99, 11.05], [2.15, 4.41, 12.44], [2.14, 1.25, 12.84], [0.01, 3.16, 14.22], [2.29, 0.08, 14.22], [4.11, 6.19, 14.22], [2.14, 1.25, 15.6], [2.15, 4.41, 16.0], [0.0, 0.0, 17.38], [2.3, 3.24, 17.38], [4.1, 3.03, 17.38], [2.15, 4.41, 18.75], [2.14, 1.25, 19.15], [4.45, 3.07, 20.48], [2.27, 0.04, 20.53], [4.12, 6.12, 20.52], [2.12, 1.14, 22.0], [2.15, 4.17, 22.21], [4.45, 12.56, 23.53], [2.29, 3.42, 23.86], [4.08, 3.05, 23.96], [2.2, 4.95, 24.85], [2.29, 8.06, 6.77], [0.05, 9.55, 7.98], [2.34, 6.6, 7.83], [4.15, 12.56, 7.9], [2.11, 7.41, 9.45], [2.18, 10.67, 9.62], [4.45, 6.26, 11.07], [2.31, 9.54, 11.06], [4.13, 9.31, 11.05], [2.16, 10.73, 12.44], [2.16, 7.57, 12.84], [0.02, 9.49, 14.22], [2.3, 6.4, 14.22], [4.12, 12.52, 14.22], [2.16, 7.57, 15.6], [2.16, 10.73, 16.0], [0.01, 6.32, 17.38], [2.31, 9.56, 17.38], [4.11, 9.35, 17.38], [2.16, 10.73, 18.75], [2.16, 7.57, 19.15], [4.46, 9.42, 20.45], [2.3, 6.35, 20.5], [4.12, 12.47, 20.57], [2.16, 7.47, 21.96], [2.13, 10.5, 22.18], [4.46, 6.33, 23.43], [2.29, 9.57, 23.75], [4.11, 9.28, 23.8], [2.17, 10.97, 24.91], [4.37, 10.04, 46.99], [2.13, 7.93, 46.42], [2.14, 12.15, 44.45], [2.14, 12.14, 42.49], [4.37, 10.03, 42.06], [2.14, 12.14, 39.56], [4.37, 10.03, 39.14], [4.37, 10.03, 37.15], [4.37, 10.03, 35.17], [2.13, 7.92, 34.74], [4.37, 10.03, 32.24], [2.12, 7.93, 31.81], [2.15, 12.21, 29.9], [2.18, 12.3, 27.96], [4.42, 10.12, 27.23], [4.36, 5.82, 46.99], [2.13, 3.72, 46.42], [2.13, 7.93, 44.45], [2.13, 7.92, 42.49], [4.36, 5.82, 42.06], [2.13, 7.93, 39.56], [4.36, 5.82, 39.14], [4.36, 5.82, 37.15], [4.36, 5.82, 35.17], [2.12, 3.71, 34.74], [4.36, 5.82, 32.24], [2.11, 3.72, 31.89], [2.13, 7.93, 29.83], [2.15, 7.91, 27.88], [4.35, 5.74, 27.26], [4.35, 1.61, 46.99], [2.14, 12.15, 46.42], [2.12, 3.71, 44.45], [2.12, 3.71, 42.49], [4.35, 1.6, 42.06], [2.12, 3.71, 39.56], [4.35, 1.6, 39.14], [4.35, 1.6, 37.15], [4.35, 1.6, 35.17], [2.14, 12.14, 34.74], [4.35, 1.6, 32.24], [2.13, 12.14, 31.88], [2.12, 3.67, 29.92], [2.14, 3.64, 27.98], [4.37, 1.64, 27.26]], "relaxed_positions_A": [[2.28, 1.74, 6.77], [0.04, 3.22, 7.98], [2.33, 0.27, 7.83], [4.14, 6.24, 7.9], [2.1, 1.08, 9.45], [2.16, 4.35, 9.62], [4.46, 12.59, 11.07], [2.3, 3.22, 11.06], [4.12, 2.99, 11.05], [2.15, 4.41, 12.44], [2.14, 1.25, 12.84], [0.01, 3.16, 14.22], [2.29, 0.08, 14.22], [4.11, 6.19, 14.22], [2.14, 1.25, 15.6], [2.15, 4.41, 16.0], [0.0, 0.0, 17.38], [2.3, 3.24, 17.38], [4.1, 3.03, 17.38], [2.15, 4.41, 18.75], [2.14, 1.25, 19.15], [4.44, 3.1, 20.57], [2.27, 0.06, 20.54], [4.11, 6.16, 20.53], [2.13, 1.18, 21.96], [2.12, 4.2, 22.23], [4.47, 12.66, 23.6], [2.3, 3.52, 23.9], [4.09, 3.13, 23.91], [2.25, 5.07, 24.8], [2.29, 8.06, 6.77], [0.05, 9.55, 7.98], [2.34, 6.6, 7.83], [4.15, 12.56, 7.9], [2.11, 7.41, 9.45], [2.18, 10.67, 9.62], [4.45, 6.26, 11.07], [2.31, 9.54, 11.06], [4.13, 9.31, 11.05], [2.16, 10.73, 12.44], [2.16, 7.57, 12.84], [0.02, 9.49, 14.22], [2.3, 6.4, 14.22], [4.12, 12.52, 14.22], [2.16, 7.57, 15.6], [2.16, 10.73, 16.0], [0.01, 6.32, 17.38], [2.31, 9.56, 17.38], [4.11, 9.35, 17.38], [2.16, 10.73, 18.75], [2.16, 7.57, 19.15], [4.45, 9.44, 20.5], [2.3, 6.38, 20.52], [4.11, 12.49, 20.55], [2.16, 7.52, 21.94], [2.12, 10.54, 22.16], [4.48, 6.46, 23.56], [2.31, 9.68, 23.75], [4.11, 9.39, 23.73], [2.2, 11.11, 24.83], [4.38, 10.04, 46.88], [2.15, 7.94, 46.32], [2.15, 12.15, 44.35], [2.15, 12.14, 42.38], [4.38, 10.03, 41.96], [2.15, 12.14, 39.46], [4.38, 10.03, 39.03], [4.38, 10.03, 37.05], [4.38, 10.03, 35.06], [2.14, 7.93, 34.64], [4.38, 10.03, 32.14], [2.14, 7.92, 31.63], [2.16, 12.2, 29.82], [2.17, 12.26, 27.86], [4.42, 10.14, 27.28], [4.37, 5.83, 46.88], [2.14, 3.72, 46.32], [2.14, 7.93, 44.35], [2.14, 7.93, 42.38], [4.37, 5.82, 41.96], [2.14, 7.93, 39.46], [4.37, 5.82, 39.03], [4.37, 5.82, 37.05], [4.37, 5.82, 35.06], [2.13, 3.71, 34.64], [4.37, 5.82, 32.14], [2.13, 3.71, 31.74], [2.15, 7.94, 29.66], [2.17, 7.94, 27.69], [4.38, 5.73, 27.32], [4.36, 1.61, 46.88], [2.15, 12.15, 46.32], [2.13, 3.72, 44.35], [2.13, 3.71, 42.38], [4.36, 1.6, 41.96], [2.13, 3.71, 39.46], [4.36, 1.6, 39.03], [4.36, 1.6, 37.05], [4.36, 1.6, 35.06], [2.15, 12.14, 34.64], [4.36, 1.6, 32.14], [2.14, 12.14, 31.78], [2.14, 3.66, 29.78], [2.15, 3.62, 27.82], [4.38, 1.61, 27.32]], "largest_force_eV_per_A": 0.029}, "run_times": ["structure search with the learned potential PET-MAD and D3 (105 atoms): 243 s on 16 vCPUs (AMD EPYC).", "r²SCAN+rVV10 potentials and edges of a bulk crystal in our DFT code, 2 runs (5 atoms): 5 to 7 s each on 16 vCPUs (AMD EPYC).", "HSE06 band edges of a bulk crystal in our DFT code, 2 runs (5 atoms): 7 to 11 s each on 16 vCPUs (AMD EPYC).", "r²SCAN+rVV10 relaxation of a slab in our DFT code, 3 runs (45 to 105 atoms): 76 to 312 s each on 16 vCPUs (AMD EPYC).", "r²SCAN+rVV10 single point of a slab in our DFT code, 3 runs (45 to 105 atoms): 90 to 103 s each on 16 vCPUs (AMD EPYC, Intel Xeon)."]}